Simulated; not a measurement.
{"series": "Adsorption of O3 on GaN(0001)", "what_changes": "how the surface is ended", "about": "These values are gathered from the members' own records, and the series may have further members that aren't given here. A pair of members is compared in the methods that have both. The methods disagree on it if two put it in opposite orders, each by more than any stated margin, and it's otherwise too close to tell if one is within that margin. Signs are counted likewise. A percentage is null where the mean size is within the margin. Agreement between methods doesn't show that they're right.", "quantities": [{"quantity": "adsorption energy, in eV", "methods_and_checks": ["Plane-wave PAW DFT, with one adsorbate in a periodic slab's cell. A learned potential proposed the poses, r²SCAN+rVV10 relaxed the best, and the other functionals took its lowest structure, which they relaxed again on metals and left as it was elsewhere, so another form may be lower in them. Each value is for the lowest structure found in which the adsorbate stays whole, counted from the clean slab and the free adsorbate, and is negative for binding. A member that reacted in every start, or in effect in its lowest structure, is missing. Reactions weren't searched for and no barrier was calculated, so a member with no remark on a lower product may be only metastable too. Members can also differ in their cell, as each one's coverage shows, and unlike surfaces in their slab's thickness and in how fully they're ended."], "members": [{"member": "GaN(0001), with three Cl for every four top Ga atoms", "note": "1.0 per nm²; O bonded to the surface's Ga at 1.99 Å; the search also met a lower product of a reaction, at -0.57 eV in r²SCAN+rVV10; its class is unchecked against measurements; its own record has a doubt", "r²SCAN+rVV10": -0.32, "rev-vdW-DF2": -0.16, "RPBE-D3": 0.12, "HSE06-D3": 0.12, "ωB97M-V": 0.09}, {"member": "GaN(0001), with three F for every four top Ga atoms", "note": "1.0 per nm²; O bonded to the surface's Ga at 2.00 Å, with 4 Ga–F bonds of the slab opened; its class is unchecked against measurements; its own record has a doubt", "r²SCAN+rVV10": -1.27, "rev-vdW-DF2": -0.89, "RPBE-D3": -0.37, "HSE06-D3": -0.21}, {"member": "GaN(0001), with H on three in four of the top Ga atoms", "note": "1.0 per nm²; O bonded to the surface's Ga at 1.97 Å; the search also met a lower product of a reaction, at -7.25 eV in r²SCAN+rVV10; its class is unchecked against measurements; its own record has a doubt", "r²SCAN+rVV10": -1.58, "rev-vdW-DF2": -1.36, "RPBE-D3": -1.11, "HSE06-D3": -0.78}, {"member": "GaN(0001), with NH₂ on three in four of the top Ga atoms and NH₃ on the rest", "note": "1.0 per nm²; hydrogen-bonded; the search also met a lower product of a reaction, at -1.99 eV in r²SCAN+rVV10; its class is unchecked against measurements", "r²SCAN+rVV10": -0.48, "rev-vdW-DF2": -0.45, "RPBE-D3": -0.41, "HSE06-D3": -0.18, "ωB97M-V": -0.08}, {"member": "GaN(0001), with OH on three in four of the top Ga atoms and H₂O on the rest", "note": "1.0 per nm²; hydrogen-bonded; counted from a metastable form of the clean slab; its class is unchecked against measurements", "r²SCAN+rVV10": -0.32, "rev-vdW-DF2": -0.27, "RPBE-D3": -0.21, "HSE06-D3": -0.2, "ωB97M-V": -0.22}], "agreement": {"margin": 0.05, "all methods": {"on_each_member's_sign": {"agree": 4, "disagree": 1}, "on_each_pair's_order": {"agree": 6, "disagree": 1, "too_close_to_tell": 3}}, "rev-vdW-DF2 against r²SCAN+rVV10": {"on_each_member's_sign": {"agree": 5, "disagree": 0}, "on_each_pair's_order": {"agree": 9, "disagree": 0, "too_close_to_tell": 1}, "mean_difference": 0.168, "mean_absolute_difference_as_percent_of_the_mean_size": 21.2, "mean_absolute_difference_in_changes_between_members_as_percent_of_their_mean_size": 25.1}, "RPBE-D3 against r²SCAN+rVV10": {"on_each_member's_sign": {"agree": 4, "disagree": 1}, "on_each_pair's_order": {"agree": 8, "disagree": 0, "too_close_to_tell": 2}, "mean_difference": 0.398, "mean_absolute_difference_as_percent_of_the_mean_size": 50.1, "mean_absolute_difference_in_changes_between_members_as_percent_of_their_mean_size": 58.2}, "HSE06-D3 against r²SCAN+rVV10": {"on_each_member's_sign": {"agree": 4, "disagree": 1}, "on_each_pair's_order": {"agree": 6, "disagree": 0, "too_close_to_tell": 4}, "mean_difference": 0.544, "mean_absolute_difference_as_percent_of_the_mean_size": 68.5, "mean_absolute_difference_in_changes_between_members_as_percent_of_their_mean_size": 68.6}, "ωB97M-V against r²SCAN+rVV10": {"on_each_member's_sign": {"agree": 2, "disagree": 1}, "on_each_pair's_order": {"agree": 1, "disagree": 1, "too_close_to_tell": 1}, "mean_difference": 0.303, "mean_absolute_difference_as_percent_of_the_mean_size": 81.2, "mean_absolute_difference_in_changes_between_members_as_percent_of_their_mean_size": 193.8}}}]}